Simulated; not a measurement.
{"series": "Light impurities in CuAl₂, at Cu vacancies", "what_changes": "the guest", "about": "These values are gathered from the members' own records, and the series may have further members that aren't given here. A pair of members is compared in the methods that have both. The methods disagree on it if two put it in opposite orders, each by more than any stated margin, and it's otherwise too close to tell if one is within that margin. Signs are counted likewise. A percentage is null where the mean size is within the margin. Agreement between methods doesn't show that they're right.", "quantities": [{"quantity": "the static solution energy from the guest's element, with the removed atom going to its own pure element, in eV", "methods_and_checks": ["Calculated in VASP, in an ideal crystal, at r²SCAN's structures, which began from learned potentials' searches. The other methods are single points. We found no sound measurement for this sort of guest and host, so these values are unchecked."], "members": [{"member": "H", "note": "The guest's element is taken as H₂ gas. The guest is hardly bound, or repelled, at the places tried near that vacancy, and one further off may bind it more.", "r²SCAN": 1.59, "r²SCAN+rVV10": 1.57, "PBEsol": 1.48, "RPBE": 1.53}, {"member": "He", "note": "The guest's element is taken as He gas. That vacancy isn't a plain one: with the guest a host atom takes another element's site.", "r²SCAN": 2.83, "r²SCAN+rVV10": 2.89, "PBEsol": 2.9, "RPBE": 2.65}, {"member": "B", "note": "The guest's element is taken as α-rhombohedral B.", "r²SCAN": 1.62, "r²SCAN+rVV10": 1.58, "PBEsol": 1.59, "RPBE": 1.56}, {"member": "C", "note": "The guest's element is taken as diamond, which is not its standard state.", "r²SCAN": 1.87, "r²SCAN+rVV10": 1.92, "RPBE": 1.85}, {"member": "N", "note": "The guest's element is taken as N₂ gas.", "r²SCAN": -0.55, "r²SCAN+rVV10": -0.63, "PBEsol": -0.34, "RPBE": 0.02}, {"member": "O", "note": "The guest's element is taken as O₂ gas.", "r²SCAN": -2.99, "r²SCAN+rVV10": -3.07, "PBEsol": -2.7, "RPBE": -2.35}, {"member": "F", "note": "The guest's element is taken as F₂ gas. The guest is hardly bound, or repelled, at the places tried near that vacancy, and one further off may bind it more.", "r²SCAN": -1.94, "r²SCAN+rVV10": -1.98, "PBEsol": -1.66, "RPBE": -1.58}, {"member": "P", "note": "The guest's element is taken as P₂ gas, which is not its standard state.", "r²SCAN": 0.07, "r²SCAN+rVV10": -0.14, "PBEsol": -0.4, "RPBE": 0.11}, {"member": "S", "note": "The guest's element is taken as S₂ gas, which is not its standard state. That vacancy isn't a plain one: with the guest a host atom takes another element's site.", "r²SCAN": 0.4, "r²SCAN+rVV10": 0.26, "PBEsol": 0.22, "RPBE": 0.51}, {"member": "Cl", "note": "The guest's element is taken as Cl₂ gas. That vacancy isn't a plain one: with the guest a host atom takes another element's site.", "r²SCAN": 1.63, "r²SCAN+rVV10": 1.54, "PBEsol": 1.69, "RPBE": 1.69}, {"member": "Ar", "note": "The guest's element is taken as Ar gas. That vacancy isn't a plain one: with the guest a host atom takes another element's site. Its own record lists a doubt.", "r²SCAN": 5.66, "r²SCAN+rVV10": 5.56, "PBEsol": 5.3, "RPBE": 5.34}, {"member": "Br", "note": "The guest's element is taken as Br₂ gas, which is not its standard state. That vacancy isn't a plain one: with the guest a host atom takes another element's site. Its own record lists a doubt.", "r²SCAN": 2.53, "r²SCAN+rVV10": 2.41, "PBEsol": 2.34, "RPBE": 2.41}, {"member": "I", "note": "The guest's element is taken as I₂ gas, which is not its standard state. That vacancy isn't a plain one: with the guest a host atom takes another element's site. Its own record lists a doubt.", "r²SCAN": 3.6, "r²SCAN+rVV10": 3.37, "PBEsol": 2.82, "RPBE": 3.15}]}, {"quantity": "the static binding energy of an interstitial guest to the vacancy, positive where they attract, in eV", "methods_and_checks": ["Calculated in VASP, in an ideal crystal, at r²SCAN's structures, which began from learned potentials' searches. The other methods are single points. We found no sound measurement for this sort of guest and host, so these values are unchecked."], "members": [{"member": "H", "note": "The guest is hardly bound, or repelled, at the places tried near that vacancy, and one further off may bind it more.", "r²SCAN": -0.01, "r²SCAN+rVV10": 0.0, "PBEsol": -0.01, "RPBE": -0.05}, {"member": "He", "note": "That vacancy isn't a plain one: with the guest a host atom takes another element's site.", "r²SCAN": 0.6, "r²SCAN+rVV10": 0.58, "PBEsol": 0.48, "RPBE": 0.56}, {"member": "B", "r²SCAN": 0.65, "r²SCAN+rVV10": 0.71, "PBEsol": 0.71, "RPBE": 0.45}, {"member": "C", "r²SCAN": 0.41, "r²SCAN+rVV10": 0.41, "PBEsol": 0.38, "RPBE": 0.3}, {"member": "N", "r²SCAN": 0.25, "r²SCAN+rVV10": 0.24, "PBEsol": 0.21, "RPBE": 0.2}, {"member": "O", "r²SCAN": 0.12, "r²SCAN+rVV10": 0.12, "PBEsol": 0.11, "RPBE": 0.1}, {"member": "F", "note": "The guest is hardly bound, or repelled, at the places tried near that vacancy, and one further off may bind it more.", "r²SCAN": -0.07, "r²SCAN+rVV10": -0.08, "PBEsol": -0.06, "RPBE": -0.07}, {"member": "P", "r²SCAN": 1.21, "r²SCAN+rVV10": 1.29, "PBEsol": 1.49, "RPBE": 1.08}, {"member": "S", "note": "That vacancy isn't a plain one: with the guest a host atom takes another element's site.", "r²SCAN+rVV10": 0.56, "PBEsol": 0.59, "RPBE": 0.45}, {"member": "Cl", "note": "That vacancy isn't a plain one: with the guest a host atom takes another element's site.", "r²SCAN": 0.73, "r²SCAN+rVV10": 0.72, "PBEsol": 0.63, "RPBE": 0.66}, {"member": "Ar", "note": "That vacancy isn't a plain one: with the guest a host atom takes another element's site. Its own record lists a doubt.", "r²SCAN+rVV10": 1.74, "PBEsol": 1.77, "RPBE": 1.59}, {"member": "Br", "note": "That vacancy isn't a plain one: with the guest a host atom takes another element's site. Its own record lists a doubt.", "PBEsol": 1.13, "RPBE": 1.07}, {"member": "I", "note": "That vacancy isn't a plain one: with the guest a host atom takes another element's site. Its own record lists a doubt.", "r²SCAN+rVV10": 2.22, "PBEsol": 2.25, "RPBE": 1.86}]}]}